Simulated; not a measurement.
{"property": "nucleation of a metal on a surface: a small cluster, flat against heaped", "metal": "Au", "atoms": 6, "substrate": "bare MgO(100)", "series": ["Au clusters on bare MgO(100), by the number of atoms", "Clusters of 6 atoms on bare MgO(100), by the metal", "Clusters of 6 Au atoms, by the substrate"], "slab": "The slab was cut from the bulk crystal, with 3 planes, of which the lowest is held. Its back is bare and relaxed. Its cell has 96 atoms.", "method": "Plane-wave PAW DFT, with a dipole correction, a 2×2 k-mesh shifted off Γ and 0.03 eV of Gaussian smearing, from which the energies are extrapolated to none. r²SCAN+rVV10 (cutoff 570 eV) chose the structures. PBEsol (510 eV) and rev-vdW-DF2 (510 eV) relaxed those again wherever they give a value, with no wider search. All are on r²SCAN+rVV10's lattice. HSE06+D3(BJ) (510 eV) gives single points on r²SCAN+rVV10's structures. In the DFT code each final energy had a search for lower electronic states with collinear spins, which doesn't try every magnetic order. There is no spin–orbit, zero-point or thermal term, and no vibrations were calculated. The free atom is in each method's lowest state, which needn't be the real atom's.", "search": "The learned potentials PET-MAD-S v1.6.0 and PET-OMat-S v1.0.0 (with D3) and a third one relaxed 490 random, grown and altered starts, and any that split or came within 4.3 Å of its periodic image was dropped. r²SCAN+rVV10 at 450 eV on a 1×1 k-mesh shifted off Γ began to relax 24 of their low structures, and went on with 7, of which 3 had the full settings. A potential also chose some of the relaxations' steps, but every structure here ends on DFT's own forces (at most 0.06 eV/Å, or 0.08 in the other relaxed methods).", "definitions": "A cluster is heaped if an atom sits on top of others, or stands over 1.2 Å above one and clearly further from the slab, so an upright one counts. Any other is called flat, and can be tilted, puckered or even three-dimensional. Either may be a saddle. One under which a bond of the slab has parted counts apart, as reacted. Reactions, alloying and defects weren't searched for. But for their difference, the energies are of the lower of flat and heaped, and a positive binding is a gain.", "known_errors": "This method missed our own marks against measurements. In r²SCAN+rVV10, dimers' binding on metals had a median error of 47% (0.09 eV; always guessing the measured median gives 34%), too strong in 6 of 14, with the right sign in 10 of 11 changes over 0.1 eV. Lone atoms' binding, nearly all on metals, had a median error of 26% (0.53 eV; always guessing the measured median gives 15%), too strong in 21 of 26, with the right sign in 48 of 62 changes over 0.1 eV. Whether the flat cluster of six is the lower gave the observed wetting in 50 of 59 pairs, and wrongly said 'wets' in 9 and 'does not wet' in 0, while guessing that metals alone are wetted gets 50. No nitride, silica or passivated face was among these. A search of twice the effort from another seed, on 25 random pairs of this sort, ended over 0.1 eV lower for 8 of 129 structures and as much higher for 1 (by at most 1.2 eV, or 11% of that one's binding against free atoms). It found 6 forms that the first hadn't, and missed 3. With a denser mesh (and a metal one layer thicker) or a wider sheet, the binding per atom of 12 clusters of four against free atoms moved by at most 0.09 eV (2%). Heaped less flat moved by at most 0.11 eV (10% of its mean size), but for one case whose new search missed the lowest heap, by 2.0 eV.", "doubts": ["Some of these results are doubtful; see the notes after them."], "note": "Its flat form's atoms differ in height by 1.0 Å, so that form isn't a level layer.", "energies_eV": {"heaped less flat, for the whole cluster (positive if flat is lower)": {"r²SCAN+rVV10": -0.17, "PBEsol": -0.44, "rev-vdW-DF2": -0.24, "HSE06+D3(BJ)": 0.15}, "binding per atom, against lone adatoms": {"r²SCAN+rVV10": 1.25, "PBEsol": 1.42, "rev-vdW-DF2": 1.25, "HSE06+D3(BJ)": 1.23}, "binding of the last atom, against a lone adatom": {"r²SCAN+rVV10": 2.2, "PBEsol": 2.42, "rev-vdW-DF2": 2.17}, "energy per atom over the bulk metal": {"r²SCAN+rVV10": 1.22, "PBEsol": 1.14, "rev-vdW-DF2": 1.04}, "binding per atom, against free atoms": {"r²SCAN+rVV10": 2.6, "PBEsol": 2.59, "rev-vdW-DF2": 2.33, "HSE06+D3(BJ)": 2.38}, "binding against two clusters, of 4 and 2 atoms": {"r²SCAN+rVV10": 1.38, "PBEsol": 1.52, "rev-vdW-DF2": 1.14, "HSE06+D3(BJ)": 1.28}, "binding against two clusters, of 3 and 3 atoms": {"r²SCAN+rVV10": 2.62, "PBEsol": 2.83, "rev-vdW-DF2": 2.46}}, "agreement_on_the_sign": {"heaped less flat, for the whole cluster (positive if flat is lower)": "the methods disagree", "binding per atom, against lone adatoms": "all 4 methods agree"}, "structures_in_r²SCAN+rVV10": {"surface_cell_ang": [[11.87, 0.0], [0.0, 11.87]], "flat": {"shape": "three-dimensional", "raised_atoms": 0, "distances_between_neighbours_ang": [2.63, 2.63, 2.64, 2.64, 2.64, 2.65, 2.72, 2.72, 2.74], "each_atom's_nearest_in_the_slab_ang": ["Mg 3.32", "O 2.51, Mg 2.87, Mg 2.87", "Mg 3.32", "O 2.37, Mg 2.70", "O 3.40", "O 2.36, Mg 2.70"], "heights_over_the_clean_slab's_highest_atom_but_H_ang": [3.03, 2.37, 3.03, 2.28, 3.3, 2.28], "largest_move_of_a_slab_atom_but_H_ang": 0.1, "bader_charge_e": -0.62, "atoms'_Hirshfeld_moments_muB": [0.0, 0.0, 0.0, 0.0, 0.0, 0.0], "moment_of_the_cell_muB": 0.0, "highest_filled_and_lowest_empty_level_on_the_mesh_from_the_vacuum_eV": [-5.71, -3.65], "binding_within_the_cluster_lifted_off_and_frozen_eV": 12.37, "binding_of_that_frozen_cluster_to_the_slab_eV": 3.03, "distance_to_its_periodic_image_ang": 7.0, "atoms_from_its_middle_ang": ["Au 0.80 -1.37 0.31", "Au 2.96 0.00 -0.34", "Au 0.80 1.37 0.31", "Au -1.51 2.43 -0.43", "Au -1.54 0.00 0.59", "Au -1.51 -2.43 -0.44"], "nearest_slab_atoms_ang": ["O -2.05 -3.00 -2.66", "O -2.05 3.02 -2.66", "O 3.94 0.01 -2.66", "Mg -0.50 1.45 -2.74", "Mg -0.50 -1.44 -2.74", "Mg 2.40 -1.50 -2.72", "Mg 2.40 1.51 -2.72", "O 0.95 0.01 -2.81", "Mg -3.52 1.47 -2.73", "Mg -3.52 -1.45 -2.73", "Mg -0.52 -4.46 -2.74", "Mg -0.52 4.48 -2.74"]}, "heaped": {"shape": "planar", "raised_atoms": 3, "distances_between_neighbours_ang": [2.58, 2.58, 2.6, 2.6, 2.68, 2.68, 2.69, 2.69, 2.9], "each_atom's_nearest_in_the_slab_ang": ["O 2.30", "Mg 4.80", "O 2.30", "Mg 4.80", "O 6.75", "O 2.33"], "heights_over_the_clean_slab's_highest_atom_but_H_ang": [2.27, 4.54, 2.27, 4.54, 6.7, 2.28], "largest_move_of_a_slab_atom_but_H_ang": 0.06, "bader_charge_e": -0.58, "atoms'_Hirshfeld_moments_muB": [0.0, 0.0, 0.0, 0.0, 0.0, 0.0], "moment_of_the_cell_muB": 0.0, "highest_filled_and_lowest_empty_level_on_the_mesh_from_the_vacuum_eV": [-5.54, -3.69], "binding_within_the_cluster_lifted_off_and_frozen_eV": 12.81, "binding_of_that_frozen_cluster_to_the_slab_eV": 2.76, "distance_to_its_periodic_image_ang": 6.5, "atoms_from_its_middle_ang": ["Au 2.68 0.01 -1.50", "Au -1.45 0.00 0.78", "Au -2.68 0.01 -1.50", "Au 1.45 0.00 0.78", "Au 0.00 -0.03 2.93", "Au 0.00 0.01 -1.49"], "nearest_slab_atoms_ang": ["O -3.01 0.02 -3.77", "O 3.01 0.02 -3.77", "O 0.00 0.02 -3.82", "Mg -1.49 -1.52 -3.77", "Mg 1.49 -1.52 -3.77", "Mg 1.49 1.55 -3.77", "Mg -1.49 1.55 -3.77", "Mg -4.48 -1.49 -3.79", "Mg 4.48 -1.49 -3.79", "Mg 4.48 1.53 -3.79", "Mg -4.48 1.53 -3.79"]}}, "states_in_HSE06+D3(BJ)": {"flat": {"moment_of_the_cell_muB": 0.0, "highest_filled_and_lowest_empty_level_on_the_mesh_from_the_vacuum_eV": [-5.9, -3.24]}, "heaped": {"moment_of_the_cell_muB": 0.0, "highest_filled_and_lowest_empty_level_on_the_mesh_from_the_vacuum_eV": [-5.77, -3.37]}, "clean slab": {"band_edges_from_the_vacuum_on_a_2x2_mesh_through_Gamma_eV": [-6.11, -1.22]}, "D3's_part_of_heaped_less_flat_which_can_jump_with_coordination_eV": 0.71}, "lone_adatom": {"binding_against_the_free_atom_eV": {"r²SCAN+rVV10": 1.34, "PBEsol": 1.18, "rev-vdW-DF2": 1.08, "HSE06+D3(BJ)": 1.16}, "in_r²SCAN+rVV10": {"each_atom's_nearest_in_the_slab_ang": ["O 2.20"], "heights_over_the_clean_slab's_highest_atom_but_H_ang": [2.18], "largest_move_of_a_slab_atom_but_H_ang": 0.05, "bader_charge_e": -0.31, "atoms'_Hirshfeld_moments_muB": [0.7], "moment_of_the_cell_muB": 1.0, "highest_filled_and_lowest_empty_level_on_the_mesh_from_the_vacuum_eV": [-5.02, -3.44]}}, "free_atom's_unpaired_electrons": {"r²SCAN+rVV10": 1.0, "PBEsol": 1.0, "rev-vdW-DF2": 1.0, "HSE06+D3(BJ)": 1.0}, "bulk_metal_cohesive_energy_eV": {"r²SCAN+rVV10": 3.82, "PBEsol": 3.73, "rev-vdW-DF2": 3.37}, "clean_slab_in_r²SCAN+rVV10": {"band_edges_from_the_vacuum_on_a_2x2_mesh_through_Gamma_eV": [-5.46, -1.36]}, "other_runs": "Those of the lone adatom, the clean slab and the other references are in this pair's record of two atoms, and each smaller cluster's in its own.", "notes_on_the_results": {"doubts": ["With 6 Au a learned potential gave a lower structure that came too near its periodic image, such as an endless chain, so a larger cell may hold a lower and longer shape.", "The program questioned the state or energy of the flat cluster of 5 in PBEsol (unconfirmed_state), the flat cluster of 5 in rev-vdW-DF2 (unconfirmed_state), the heaped cluster of 5 in r²SCAN+rVV10 (unconfirmed_state), the heaped cluster of 5 in PBEsol (unconfirmed_state) and the heaped cluster of 5 in rev-vdW-DF2 (unconfirmed_state)."]}, "run_times": ["relaxations with a learned potential, and not DFT, 5 runs (102 atoms): 1 to 25 s each on one shared H100.", "search for a cluster's structures on the learned potential PET-MAD-S v1.6.0 (102 atoms): 416 s on 8 vCPUs (AMD EPYC).", "search for a cluster's structures on the learned potential PET-OMat-S v1.0.0 (102 atoms): 282 s on 8 vCPUs (AMD EPYC).", "r²SCAN+rVV10 points of a first look at a cluster, in the DFT code, 11 runs (102 atoms): 83 to 117 s each on 8 vCPUs (AMD EPYC).", "r²SCAN+rVV10 points of a first look at a cluster (first steps chosen on PET-MAD-S v1.6.0, corrected to them), in the DFT code, 7 runs (102 atoms): 98 to 129 s each on 8 vCPUs (AMD EPYC).", "r²SCAN+rVV10 points of a first look at a cluster (first steps chosen on PET-OMat-S v1.0.0, corrected to them), in the DFT code, 6 runs (102 atoms): 90 to 128 s each on 8 vCPUs (AMD EPYC).", "r²SCAN+rVV10 points that relax a cluster, in the DFT code, 2 runs (102 atoms): 63 to 87 s each on 8 vCPUs (AMD EPYC).", "r²SCAN+rVV10 points that relax a cluster (first steps chosen on PET-MAD-S v1.6.0, corrected to them), in the DFT code, 2 runs (102 atoms): 56 to 74 s each on 8 vCPUs (AMD EPYC).", "r²SCAN+rVV10 points that relax a cluster, with the search for lower states (first steps chosen on PET-OMat-S v1.0.0, corrected to them), in the DFT code, 2 runs (102 atoms): 188 to 229 s each on 16 vCPUs (AMD EPYC).", "r²SCAN+rVV10 points that relax a cluster, with the search for lower states (first steps chosen on PET-MAD-S v1.6.0, corrected to them), in the DFT code (102 atoms): 226 s on 16 vCPUs (AMD EPYC).", "PBEsol points that relax a cluster, with the search for lower states (first steps chosen on PET-OMat-S v1.0.0, corrected to them), in the DFT code, 2 runs (102 atoms): 94 to 123 s each on 16 vCPUs (AMD EPYC).", "rev-vdW-DF2 points that relax a cluster, with the search for lower states (first steps chosen on PET-OMat-S v1.0.0, corrected to them), in the DFT code, 2 runs (102 atoms): 99 to 111 s each on 16 vCPUs (AMD EPYC).", "HSE06+D3(BJ) single point of a cluster on its slab, with the search for lower states, in the DFT code, 2 runs (102 atoms): 49 s each on one H200.", "r²SCAN+rVV10 single points of a cluster lifted off its slab, with the search for lower states, in the DFT code, 2 runs (6 atoms): 33 to 34 s each on 8 vCPUs (AMD EPYC)."]}